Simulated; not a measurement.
{"formula": "Ra2AsCl", "space_group": "R-3m", "property": "effective masses", "method": {"name": "r²SCAN+rVV10 without spin–orbit coupling or phonons, as the bare bands' conductivity masses, averaged over each edge's carriers at 300 K", "program": "The DFT code and BoltzTraP2 26.3.1"}, "notes": ["A carrier's mass is the harmonic mean over directions.", "The distance to the next band is the least at one k-point, among the states within 0.1 eV of the edge.", "Spin–orbit coupling on its heavy atoms can change the masses markedly.", "Coordinates of k are in the reciprocal axes of the conventional cell.", "The remaining notes are on the crystal's structure and ground state.", "Nearly all the compounds of Ra from which the hull is built are copies of like elements' compounds, so a missing competing phase is likelier than usual.", "The gap in r²SCAN+rVV10 is typically 20 to 30% too narrow, by our tests."], "caution": "Some of these results are doubtful; see the notes after them.", "structure": {"cell": {"a": 4.881, "c": 22.823}, "sites": [["Ra", "6c", 0, 0, 0.2557], ["As", "3a", 0, 0, 0], ["Cl", "3b", 0, 0, 0.5]], "relaxed_in": "r²SCAN+rVV10", "starting_structure": "a guess, made by putting other elements into another crystal's structure, with its cell estimated from like compounds, by learned potentials and a fit to DFT's volumes"}, "values": {"electron_mass_mₑ": 0.47, "electron_masses_by_direction_mₑ": {"in the ab plane": 0.49, "along c": 0.45}, "electron_density_of_states_mass_mₑ": 1.1, "effective_density_of_conduction_states_at_300_K_per_cm3": 2.9e+19, "conduction_bottom_at": "zone-boundary point k = (0, 0.5, 1)", "distance_to_the_next_conduction_band_eV": 2.05, "hole_mass_mₑ": 4.6, "hole_masses_by_direction_mₑ": {"in the ab plane": 3.5, "along c": 14}, "hole_density_of_states_mass_mₑ": 12, "effective_density_of_valence_states_at_300_K_per_cm3": 1.1e+21, "valence_top_at": "zone-boundary point k = (0, 0.5, 1)", "distance_to_the_next_valence_band_eV": 0.0}, "ground_state": {"method": "r²SCAN+rVV10", "program": "dft", "energy_above_hull_meV_per_atom": 0, "magnetic_order": "none"}, "notes_on_the_results": {"on_the_method": {"known_error": "We have no test on bands as narrow as its holes', whose masses depend strongly on the functional, and whose real carriers often hop as small polarons, while in our tests the electrons' masses of 12 semiconductors were 8% off HSE06's."}}, "run_times": {"this_property": ["r²SCAN+rVV10 single point with band energies, 3 runs (4 atoms, 64 k-points): from 18 s (bands at 1 k-point) to 42 s (bands at 121 k-points) on 4 vCPUs (Intel Xeon), summing to 83 s.", "r²SCAN+rVV10 single point with band energies, 4 runs (4 atoms, 64 k-points): from 6 s (bands at 255 k-points) to 21 s (bands at 320 k-points) on 16 vCPUs, summing to 63 s.", "BoltzTraP2, band interpolation and Boltzmann transport (4 atoms, 3 bands, 668 irreducible k-points): 22 s on 4 vCPUs (AMD EPYC).", "Together these used 24 vCPU-minutes."]}}